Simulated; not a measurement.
{"material": "amorphous Si₄₃Ta₃₉Mg₁₈ oxide", "family": "silicate, aluminate and oxynitride glasses", "design": {"Al": 0, "Mg": 18, "Sr": 0, "La": 0, "Y": 0, "Sc": 0, "Ta": 39, "Ti": 0, "nitrogen": 0}, "nominal_atomic_percent": {"Si": 14.26, "Ta": 12.94, "Mg": 5.97, "O": 66.83}, "method": "One small cell of this glass, which a learned potential quenched from the melt. r²SCAN in the DFT code relaxed the atoms without spin, in a cell whose volume the potential had set, and HSE06 was run on the result. A gap lies between a cell's highest filled and lowest empty levels at Γ, so tail and defect states count. The formation energy is from the elements' crystals and O₂ and N₂ molecules, with no correction. The quench is many orders of magnitude faster than any real melt's, and the glass has no hydrogen or pores, so a deposited film may be denser or lighter. This composition may crystallise or unmix when it is really melted.", "check_against_measurements": "None of these values has been checked against measurements.", "atoms_in_the_cell": {"Mg": 4, "O": 53, "Si": 12, "Ta": 10}, "shows_crystalline_order": false, "formation_energy_ev_per_atom": -2.928, "r2scan_gap_ev": 4.169, "hse06_gap_ev": 5.301, "relaxation": {"converged": true, "steps": 7, "energy_change_ev": -0.227, "largest_force_left_ev_per_angstrom": 0.031}, "structure_from_the_learned_potential": {"cubic_cell_side_angstrom": 10.482, "positions_angstrom": {"Mg": [[10.189, 7.301, 8.876], [0.048, 0.665, 9.748], [8.165, 9.244, 9.484], [2.574, 1.828, 8.689]], "O": [[2.688, 4.654, 0.343], [0.482, 2.527, 3.473], [9.03, 6.151, 3.551], [1.03, 8.167, 7.112], [7.163, 4.576, 4.617], [1.23, 10.467, 3.603], [6.321, 10.343, 2.493], [0.817, 2.582, 9.447], [3.901, 1.509, 5.119], [5.755, 7.158, 7.891], [0.611, 5.381, 9.355], [2.788, 3.683, 2.888], [4.484, 1.546, 7.866], [9.891, 6.783, 0.489], [7.549, 7.046, 5.94], [3.828, 9.735, 10.058], [4.891, 2.26, 2.396], [6.481, 1.575, 4.44], [10.005, 9.386, 8.675], [8.306, 9.046, 1.144], [6.478, 3.149, 9.373], [1.398, 4.517, 4.911], [5.186, 4.831, 1.297], [8.305, 7.443, 8.484], [7.207, 5.459, 10.231], [4.775, 9.51, 4.528], [6.25, 9.657, 8.738], [0.212, 8.242, 2.67], [1.483, 0.335, 8.067], [3.26, 7.707, 5.651], [5.662, 0.951, 0.14], [3.089, 8.133, 3.091], [5.342, 7.28, 0.163], [10.348, 10.386, 6.005], [8.9, 0.326, 3.154], [9.014, 3.808, 9.245], [7.916, 8.439, 3.526], [1.06, 10.25, 0.758], [3.353, 1.949, 0.165], [3.274, 7.811, 8.299], [2.766, 3.169, 6.876], [0.705, 5.012, 2.321], [5.371, 3.42, 6.159], [2.208, 5.777, 7.029], [2.015, 7.52, 0.817], [7.392, 5.066, 7.65], [7.077, 6.511, 2.06], [9.026, 2.3, 5.178], [5.303, 6.937, 4.112], [7.249, 1.813, 7.184], [0.317, 3.978, 7.239], [3.663, 0.063, 2.04], [8.273, 0.791, 9.556]], "Si": [[4.159, 0.523, 0.53], [7.264, 6.712, 7.506], [2.474, 7.355, 6.981], [7.785, 9.758, 2.561], [6.167, 6.025, 0.824], [1.691, 4.366, 6.474], [4.2, 2.367, 6.475], [1.27, 3.923, 3.418], [0.504, 9.755, 7.389], [7.509, 4.343, 9.114], [0.088, 3.875, 8.855], [4.115, 8.049, 4.324]], "Ta": [[4.947, 0.724, 3.629], [10.19, 0.964, 4.344], [1.277, 5.872, 0.694], [9.128, 7.385, 2.136], [7.197, 2.834, 5.559], [6.591, 1.255, 8.923], [1.77, 9.3, 2.157], [7.174, 6.413, 4.198], [4.881, 8.347, 9.151], [3.87, 3.476, 1.385]]}}, "structure_relaxed_by_dft": {"cubic_cell_side_angstrom": 10.482, "positions_angstrom": {"Mg": [[10.221, 7.307, 8.879], [0.112, 0.668, 9.734], [8.171, 9.218, 9.5], [2.587, 1.828, 8.679]], "O": [[2.631, 4.614, 0.355], [0.497, 2.524, 3.525], [9.031, 6.201, 3.609], [1.036, 8.16, 7.127], [7.159, 4.582, 4.643], [1.255, 10.455, 3.589], [6.367, 10.418, 2.524], [0.822, 2.604, 9.392], [3.925, 1.532, 5.086], [5.784, 7.152, 7.952], [0.594, 5.405, 9.298], [2.783, 3.653, 2.867], [4.443, 1.552, 7.852], [9.823, 6.722, 0.516], [7.525, 7.015, 5.966], [3.831, 9.746, 10.059], [4.888, 2.277, 2.385], [6.498, 1.57, 4.482], [10.006, 9.393, 8.679], [8.303, 9.042, 1.174], [6.479, 3.125, 9.403], [1.438, 4.566, 4.881], [5.148, 4.872, 1.289], [8.338, 7.412, 8.487], [7.17, 5.482, 10.198], [4.727, 9.521, 4.44], [6.264, 9.643, 8.791], [0.214, 8.24, 2.632], [1.505, 0.322, 8.087], [3.244, 7.74, 5.602], [5.647, 0.946, 0.139], [3.079, 8.084, 3.02], [5.368, 7.332, 0.207], [10.394, 10.384, 6.012], [8.937, 0.296, 3.191], [9.012, 3.808, 9.233], [7.883, 8.423, 3.537], [1.097, 10.259, 0.743], [3.331, 1.955, 0.165], [3.302, 7.85, 8.259], [2.747, 3.174, 6.845], [0.7, 5.007, 2.328], [5.373, 3.405, 6.154], [2.235, 5.795, 7.024], [1.953, 7.468, 0.713], [7.376, 5.035, 7.651], [7.1, 6.467, 2.07], [9.017, 2.24, 5.226], [5.316, 6.951, 4.132], [7.219, 1.804, 7.207], [0.307, 4.006, 7.188], [3.667, 0.071, 2.042], [8.289, 0.788, 9.571]], "Si": [[4.144, 0.537, 0.528], [7.268, 6.686, 7.533], [2.49, 7.385, 6.947], [7.789, 9.748, 2.595], [6.165, 6.04, 0.836], [1.702, 4.387, 6.45], [4.188, 2.372, 6.47], [1.276, 3.928, 3.411], [0.522, 9.751, 7.409], [7.493, 4.331, 9.124], [0.079, 3.892, 8.802], [4.101, 8.037, 4.254]], "Ta": [[4.947, 0.742, 3.618], [10.191, 0.975, 4.39], [1.22, 5.835, 0.663], [9.134, 7.385, 2.164], [7.175, 2.829, 5.602], [6.612, 1.237, 8.962], [1.768, 9.334, 2.176], [7.173, 6.392, 4.227], [4.88, 8.355, 9.174], [3.869, 3.484, 1.368]]}}, "run_times": ["a learned potential's quench at 7 K/ps in LAMMPS, 4 melts to a run, 4 runs (401 atoms): 4,552 to 4,653 s each on 4 vCPUs (AMD EPYC).", "a learned potential's quench of 6 small cells in LAMMPS (78 atoms): 171 s on 4 vCPUs (AMD EPYC).", "r²SCAN relaxation, 6 runs (78 to 79 atoms): 63 to 105 s each on 16 vCPUs (AMD EPYC, Intel Xeon).", "r²SCAN single point, 6 runs (78 to 79 atoms): 7 to 27 s each on 16 vCPUs (AMD EPYC, Intel Xeon).", "HSE06 single point, 6 runs (78 to 79 atoms): 16 to 31 s each on 16 vCPUs (AMD EPYC, Intel Xeon)."]}